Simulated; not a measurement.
{"series": "Adsorption of TiCl4 on the bare (110) faces of rutile oxides, beyond DFT", "what_changes": "the metal", "about": "These values are gathered from the members' own records, and the series may have further members that aren't given here. A pair of members is compared in the methods that have both. The methods disagree on it if two put it in opposite orders, each by more than any stated margin, and it's otherwise too close to tell if one is within that margin. Signs are counted likewise. A percentage is null where the mean size is within the margin. Agreement between methods doesn't show that they're right.", "quantities": [{"quantity": "adsorption energy, in eV", "methods_and_checks": ["Plane-wave PAW DFT, with one adsorbate in a periodic slab's cell. A learned potential proposed the poses, r²SCAN+rVV10 relaxed the best, and the other functionals took its lowest structure, which they relaxed again on metals and left as it was elsewhere, so another form may be lower in them. Each value is for the lowest structure found in which the adsorbate stays whole, counted from the clean slab and the free adsorbate, and is negative for binding. A member that reacted in every start, or in effect in its lowest structure, is missing. Reactions weren't searched for and no barrier was calculated, so a member with no remark on a lower product may be only metastable too. Members can also differ in their cell, as each one's coverage shows, and unlike surfaces in their slab's thickness and in how fully they're ended. The methods beyond DFT are single points on r²SCAN+rVV10's structures. The RPA takes the whole slab and PBEsol's orbitals, and rSE adds renormalised single excitations. A CCSD(T)-corrected value is RPA+rSE's on the slab, or failing that r²SCAN+rVV10's, plus CCSD(T)'s difference from it on a capped cluster."], "members": [{"member": "bare rutile TiO₂(110)", "note": "0.9 per nm²; Cl bonded to the surface's Ti at 2.95 Å; the search also met a lower product of a reaction, at -2.05 eV in r²SCAN+rVV10; in r²SCAN+rVV10 its class is unchecked against measurements; in RPA+rSE its class is unchecked against measurements", "RPA+rSE": -0.9, "RPA": -0.64, "r²SCAN+rVV10": -0.77, "rev-vdW-DF2": -0.61, "RPBE-D3": -0.66, "HSE06-D3": -1.02, "ωB97M-V": -0.82}, {"member": "bare rutile SnO₂(110)", "note": "0.8 per nm²; Ti bonded to the surface's O at 2.04 Å, with 2 Ti–Cl bonds much stretched; the search also met a lower product of a reaction, at -3.74 eV in r²SCAN+rVV10; in r²SCAN+rVV10 its class is unchecked against measurements; its own record has a doubt; in RPA+rSE its class is unchecked against measurements", "RPA+rSE": -2.24, "RPA": -1.82, "r²SCAN+rVV10": -2.12, "rev-vdW-DF2": -1.63, "RPBE-D3": -1.44, "HSE06-D3": -2.27, "ωB97M-V": -2.23}], "agreement": {"margin": 0.05, "all methods": {"on_each_member's_sign": {"agree": 2, "disagree": 0}, "on_each_pair's_order": {"agree": 1, "disagree": 0}}, "RPA against RPA+rSE": {"on_each_member's_sign": {"agree": 2, "disagree": 0}, "on_each_pair's_order": {"agree": 1, "disagree": 0}, "mean_difference": 0.34, "mean_absolute_difference_as_percent_of_the_mean_size": 21.7, "mean_absolute_difference_in_changes_between_members_as_percent_of_their_mean_size": 11.9}, "r²SCAN+rVV10 against RPA+rSE": {"on_each_member's_sign": {"agree": 2, "disagree": 0}, "on_each_pair's_order": {"agree": 1, "disagree": 0}, "mean_difference": 0.125, "mean_absolute_difference_as_percent_of_the_mean_size": 8.0, "mean_absolute_difference_in_changes_between_members_as_percent_of_their_mean_size": 0.7}, "rev-vdW-DF2 against RPA+rSE": {"on_each_member's_sign": {"agree": 2, "disagree": 0}, "on_each_pair's_order": {"agree": 1, "disagree": 0}, "mean_difference": 0.45, "mean_absolute_difference_as_percent_of_the_mean_size": 28.7, "mean_absolute_difference_in_changes_between_members_as_percent_of_their_mean_size": 23.9}, "RPBE-D3 against RPA+rSE": {"on_each_member's_sign": {"agree": 2, "disagree": 0}, "on_each_pair's_order": {"agree": 1, "disagree": 0}, "mean_difference": 0.52, "mean_absolute_difference_as_percent_of_the_mean_size": 33.1, "mean_absolute_difference_in_changes_between_members_as_percent_of_their_mean_size": 41.8}, "HSE06-D3 against RPA+rSE": {"on_each_member's_sign": {"agree": 2, "disagree": 0}, "on_each_pair's_order": {"agree": 1, "disagree": 0}, "mean_difference": -0.075, "mean_absolute_difference_as_percent_of_the_mean_size": 4.8, "mean_absolute_difference_in_changes_between_members_as_percent_of_their_mean_size": 6.7}, "ωB97M-V against RPA+rSE": {"on_each_member's_sign": {"agree": 2, "disagree": 0}, "on_each_pair's_order": {"agree": 1, "disagree": 0}, "mean_difference": 0.045, "mean_absolute_difference_as_percent_of_the_mean_size": 2.9, "mean_absolute_difference_in_changes_between_members_as_percent_of_their_mean_size": 5.2}}}]}